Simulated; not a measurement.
{"material": "Pnma GeS(100) on R-3m GeSb₂Te₄(0001)", "family": "junctions of semiconductors and insulators", "design": {"substrate": "GeSb2Te4", "film": "GeS", "fit": 1}, "method": "One abrupt interface between two stoichiometric slabs in vacuum, at 0 K, with the film strained to the substrate. Indices are on the axes of each space group's standard setting. Each crystal was relaxed beforehand in r²SCAN+rVV10 in VASP. The learned potential PET-MAD ranked its faces and endings, and with D3 chose the arrangement, and but for magnetic metals and some other magnets set the film's thinning and inner displacements and each slab's far face, which DFT holds as they are. r²SCAN+rVV10 in our DFT code (PAW, 480 eV, dipole correction) relaxed up to 6 Å on each side of the interface, and the same atoms of each slab alone, for up to three pairs of endings. The values are those of the pair with the highest work of separation less the cost of its two cuts, which is the potential's less what the bare slabs gain in DFT. Band edges are those of the unstrained bulk crystals in HSE06, plus any spin–orbit shift, lined up by the atoms' potentials in each slab's middle, and followed to the interface along any field there. The spin–orbit shifts of GeSb₂Te₄ are HSE06's own, on that build. They're how far the whole zone's edges move, against the mean potential, when the coupling is turned on. The spin–orbit shifts of GeS are from r²SCAN in VASP.", "check_against_measurements": {"summary": "The valence offsets were compared with published measurements on 103 pairs, whatever face was measured, and the conduction offsets on 40, many of them derived from measured gaps. They were 0.91 and 0.93 eV off (root mean square). Half of the valence offsets were within 0.38 eV, but 19 missed by over 1 eV, and the worst by 3.9 eV. Sorted afterwards, those with a face that is said to be made neutral by a partly filled plane, or with a warning of a field, did no better than predicting no change, and those with a gap of over 6 eV were about 1.2 eV off. The work and the dipole are unchecked. About a fifth of the library was added after this comparison: most of its magnets, ordered alloys and semimetals, every crystal of over 24 atoms, and those with Pr, Nd or a noble gas.", "properties": {"valence offset": {"bar": "missed, with a mean error in a change of 0.92 eV, against a bar of 0.35 and 1.76 for predicting no change", "least_change_taken_as_resolved": "0.95 eV"}, "conduction offset": {"bar": "missed, with a mean error in a change of 0.70 eV, against a bar of 0.35 and 1.42 for predicting no change", "least_change_taken_as_resolved": "0.95 eV"}}}, "known_limit": "Our DFT code often warns that a k-mesh, which is shifted off Γ, lacks the crystal's symmetry. For 107 bulk crystals with that warning, the HSE06 gaps were within 0.1 eV of VASP's. Its effect on the slabs is untested.", "warnings": ["GeSb₂Te₄ is a small ordered cell, which stands for a crystal whose mixed atoms are usually disordered. Its gap and band edges may differ from a random one's by a few tenths of an eV.", "Nothing tests how far the two crystals would react in time, or whether this interface could be grown. Other faces, endings or oxygen contents can give very different values."], "caution": "Some of these results are doubtful; see the notes after them.", "substrate": {"formula": "GeSb2Te4", "space_group": "R-3m", "lattice_lengths_A": [4.26, 4.26, 41.25], "face": "(0001)", "cells_in_the_ending": 1, "outer_planes_before_relaxing": "Te, Sb at 1.7 Å", "on_the_relaxed_bare_face": "each element's outermost atom lies at a depth of 0.0 Å for Te, 1.7 Å for Sb and 5.4 Å for Ge", "hse06_gap_eV": 0.12, "r2scan_rvv10_gap_without_spin_orbit_coupling_eV": 0.31, "spin_orbit_coupling_included": true, "bare_ionisation_energy_eV": 4.61, "bare_electron_affinity_eV": 4.48}, "film": {"formula": "GeS", "space_group": "Pnma", "lattice_lengths_A": [10.519, 3.602, 4.409], "face": "(100)", "cells_in_the_ending": 1, "outer_planes_before_relaxing": "GeS, GeS at 2.5 Å", "on_the_relaxed_bare_face": "each element's outermost atom lies at a depth of 0.0 Å for Ge and 0.3 Å for S", "note": "The lattice lengths are the unstrained crystal's, and the bare levels the strained film's.", "hse06_gap_eV": 1.69, "r2scan_rvv10_gap_without_spin_orbit_coupling_eV": 1.3, "spin_orbit_coupling_included": true, "bare_ionisation_energy_eV": 5.11, "bare_electron_affinity_eV": 3.43}, "fit": "2 cells of GeS(100) on 2 of GeSb₂Te₄(0001), with [001] along [1-210], in 31.4 Å² and 68 atoms; the film is strained by +2.4% and −3.4% in the plane and +0.4% along its normal", "values": {"valence_offset_eV": -0.49, "conduction_offset_eV": 1.07, "work_of_separation_J_per_m2": 0.34, "shortest_distance_across_A": 3.61, "interface_dipole_eV": 0.01, "alignment": "straddling (type I), with the lower conduction edge in GeSb₂Te₄ and the higher valence edge in GeSb₂Te₄"}, "standard_errors": {}, "definitions": {"valence_offset_eV": "The film's valence edge less the substrate's.", "conduction_offset_eV": "The film's conduction edge less the substrate's.", "work_of_separation_J_per_m2": "The energy to part the interface into two relaxed slabs, with the film still strained.", "shortest_distance_across_A": "The shortest distance between an atom of the substrate and one of the film.", "interface_dipole_eV": "How far joining raises the film's levels against the substrate's, from where a common vacuum level puts them."}, "search": ["the learned potential PET-MAD, with D3's dispersion, relaxed 32 placings, and has a work of separation of 0.30 J/m² for this one", "GeSb₂Te₄ ends, before relaxing and in one cell of its face, in Te, Sb at 1.7 Å", "GeS ends, before relaxing and in one cell of its face, in GeS, GeS at 2.5 Å"], "other_endings": [], "bonding": "shortest distance across 3.61 Å (S–Te, the film's atom first); contacts within 1.17 times their covalent radii and 0.7 Å of both atoms' shortest: none", "structure": {"cell_A": [[4.26, 0.0, 0.0], [0.0, 7.378, 0.0], [0.0, 0.0, 64.8]], "symbols": "Te Sb Te Ge Te Sb Te Te Sb Te Ge Te Sb Te Te Sb Te Ge Te Sb Te Te Sb Te Ge Te Sb Te Ge S S Ge Ge S S Ge Ge S S Ge Ge S S Ge Ge S S Ge Ge S S Ge Ge S S Ge Ge S S Ge Ge S S Ge Ge S S Ge", "substrate_atoms": 28, "positions_from_the_learned_potential_A": [[0.0, 2.46, 6.55], [2.14, 1.23, 8.25], [0.0, 0.0, 10.26], [-0.0, 2.46, 11.91], [2.13, 1.23, 13.6], [2.13, 3.69, 15.61], [-0.0, 2.46, 17.31], [2.13, 1.23, 20.27], [0.0, 0.0, 21.97], [0.0, 2.46, 23.98], [2.13, 1.23, 25.66], [2.14, 3.69, 27.33], [4.25, 2.46, 29.33], [2.15, 1.23, 31.03], [2.13, 6.15, 6.55], [0.01, 4.92, 8.25], [2.13, 3.69, 10.26], [2.13, 6.15, 11.91], [4.26, 4.92, 13.6], [4.26, 7.38, 15.61], [2.13, 6.15, 17.31], [4.26, 4.92, 20.27], [2.13, 3.69, 21.97], [2.13, 6.15, 23.98], [4.26, 4.92, 25.66], [4.25, 0.0, 27.32], [2.14, 6.15, 29.33], [4.24, 4.93, 31.02], [1.07, 4.76, 58.25], [2.66, 2.92, 57.97], [0.55, 4.77, 55.91], [3.22, 2.92, 55.63], [2.28, 4.75, 52.88], [0.7, 2.91, 52.6], [2.83, 4.76, 50.51], [0.15, 2.91, 50.23], [1.18, 4.8, 47.6], [2.76, 2.95, 47.32], [0.63, 4.8, 45.23], [3.31, 2.96, 44.95], [2.28, 4.75, 42.32], [0.7, 2.91, 42.04], [2.83, 4.76, 39.95], [0.15, 2.91, 39.67], [1.1, 4.77, 36.95], [2.68, 2.92, 36.65], [0.56, 4.77, 34.61], [3.22, 2.94, 34.3], [1.07, 1.07, 58.25], [2.66, 6.61, 57.97], [0.55, 1.08, 55.91], [3.22, 6.61, 55.63], [2.28, 1.06, 52.88], [0.7, 6.6, 52.6], [2.83, 1.07, 50.51], [0.15, 6.6, 50.23], [1.18, 1.11, 47.6], [2.76, 6.64, 47.32], [0.63, 1.11, 45.23], [3.31, 6.65, 44.95], [2.28, 1.06, 42.32], [0.7, 6.6, 42.04], [2.83, 1.07, 39.95], [0.15, 6.6, 39.67], [1.08, 1.08, 36.91], [2.68, 6.62, 36.65], [0.55, 1.08, 34.56], [3.21, 6.6, 34.29]], "relaxed_positions_A": [[0.0, 2.46, 6.55], [2.14, 1.23, 8.25], [0.0, 0.0, 10.26], [0.0, 2.46, 11.91], [2.13, 1.23, 13.6], [2.13, 3.69, 15.61], [0.0, 2.46, 17.31], [2.13, 1.23, 20.27], [0.0, 0.0, 21.97], [0.0, 2.46, 23.98], [2.13, 1.23, 25.66], [2.14, 3.69, 27.35], [4.25, 2.46, 29.35], [2.14, 1.23, 31.07], [2.13, 6.15, 6.55], [0.01, 4.92, 8.25], [2.13, 3.69, 10.26], [2.13, 6.15, 11.91], [4.26, 4.92, 13.6], [4.26, 7.38, 15.61], [2.13, 6.15, 17.31], [4.26, 4.92, 20.27], [2.13, 3.69, 21.97], [2.13, 6.15, 23.98], [4.26, 4.92, 25.66], [4.25, 0.0, 27.35], [2.14, 6.16, 29.35], [4.25, 4.93, 31.05], [1.04, 4.78, 58.19], [2.63, 2.94, 57.91], [0.52, 4.78, 55.85], [3.19, 2.94, 55.57], [2.25, 4.77, 52.82], [0.66, 2.93, 52.54], [2.79, 4.78, 50.45], [0.12, 2.93, 50.17], [1.14, 4.82, 47.54], [2.73, 2.97, 47.26], [0.6, 4.82, 45.17], [3.27, 2.98, 44.89], [2.25, 4.77, 42.26], [0.66, 2.93, 41.98], [2.79, 4.78, 39.89], [0.12, 2.93, 39.61], [1.1, 4.77, 36.95], [2.69, 2.92, 36.64], [0.57, 4.77, 34.61], [3.22, 2.94, 34.29], [1.04, 1.09, 58.19], [2.63, 6.63, 57.91], [0.52, 1.1, 55.85], [3.19, 6.63, 55.57], [2.25, 1.08, 52.82], [0.66, 6.62, 52.54], [2.79, 1.09, 50.45], [0.12, 6.62, 50.17], [1.14, 1.13, 47.54], [2.73, 6.66, 47.26], [0.6, 1.13, 45.17], [3.27, 6.66, 44.89], [2.25, 1.08, 42.26], [0.66, 6.62, 41.98], [2.79, 1.09, 39.89], [0.12, 6.62, 39.61], [1.09, 1.08, 36.91], [2.69, 6.62, 36.64], [0.55, 1.08, 34.55], [3.22, 6.61, 34.29]], "largest_force_eV_per_A": 0.013}, "notes_on_the_results": {"warnings": ["Spin–orbit coupling may close or invert GeSb₂Te₄'s gap, so its edges may be out by a few tenths of an eV.", "The comparison with measurements had no search of the whole zone, and took every spin–orbit shift from r²SCAN, so it doesn't test how the edges of GeSb₂Te₄ are found here."]}, "run_times": ["structure search with the learned potential PET-MAD and D3 (68 atoms): 72 s on 16 vCPUs (Intel Xeon).", "r²SCAN+rVV10 potentials and edges of a bulk crystal in our DFT code, 2 runs (7 to 8 atoms): 6 to 18 s each on 16 vCPUs (Intel Xeon).", "HSE06 band edges of a bulk crystal in our DFT code, 2 runs (7 to 8 atoms): 6 to 31 s each on 16 vCPUs (AMD EPYC).", "r²SCAN+rVV10 relaxation of a slab in our DFT code, 3 runs (28 to 68 atoms): 32 to 97 s each on 16 vCPUs (AMD EPYC, Intel Xeon).", "r²SCAN+rVV10 single point of a slab in our DFT code, 3 runs (28 to 68 atoms): 19 to 78 s each on 16 vCPUs (AMD EPYC).", "HSE06 band edges of GeSb₂Te₄, at listed points and over the zone, in our DFT code (7 atoms): 35 s on 16 vCPUs (Intel Xeon).", "HSE06 band edges of GeSb₂Te₄ over the zone, without and with spin–orbit coupling, each started from r²SCAN, in our DFT code (7 atoms): 131 s on 16 vCPUs (Intel Xeon).", "HSE06 band edges of GeS, at listed points and over the zone, in our DFT code (8 atoms): 12 s on 16 vCPUs (AMD EPYC)."]}